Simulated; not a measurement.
{"series": "Thermal ALD on NiSi(010) from Ni(tmeda)Cl2", "what_changes": "the co-reactant", "about": "These values are gathered from the members' own records, and the series may have further members that aren't given here. A pair of members is compared in the methods that have both. The methods disagree on it if two put it in opposite orders, each by more than any stated margin, and it's otherwise too close to tell if one is within that margin. Signs are counted likewise. A percentage is null where the mean size is within the margin. Agreement between methods doesn't show that they're right.", "quantities": [{"quantity": "the lowest temperature at which the film grows, limited or not, in K", "methods_and_checks": ["Our own mean-field simulations of thermal ALD on one face of the film, every 25 °C from 50 to 650 °C, with rate constants from plane-wave DFT: rev-vdW-DF2's structures and vibrations, and each functional's single points. The model has only the film's own surface and buries free carbon only where a quantity says so, so it can miss the decomposition that ends a real window. It assumes that by-products never return, so that an uphill cycle can run, that a dose of Si or B limits itself, and that just one layer of a compound film can react in a cycle, and mixes freely. It also assumes that H and a co-reactant's own species don't crowd the precursor's, though in DFT's layers they do. Many windows rest on that, so a note gives rev-vdW-DF2's value with shared crowding where it differs. Each cycle has its own list of steps, whose choice can change a carbon-bearing precursor's growth hundreds of times, and decide whether there is any. A full layer can jam, since a step's products need their whole size in it, which can give a false lack of growth. Growth counts as the film's where it's near its composition, the precursor doesn't go on depositing with its residues, and no one foreign solid stays favoured, with over one atom a nm² of its foreign elements on the face, through all the doses (in unlimited growth, the precursor's) of the last cycle, or of most of the last ones where they swing. One usually is after some dose, so a real film may be impure. Growth doesn't count as self-limited where a longer dose of the precursor, or of a co-reactant with Al or Zn, was found to raise the deposit steeply, to several layers. All four functionals put every checked deposition from a halide, a carbonyl or RuO4 too far uphill, by about half of its enthalpy's mean size, so a lack of growth, or etching, may be false even where they agree. This model missed our pass mark against published processes (70% of each outcome right, and temperatures within 50 K, better than guessing their median and 75% in order). So did an earlier version, whose cases guided its changes. It ran at its own doses, on flat faces, and is fitted to no case, but wasn't built blind to any. Growth counted, self-limited or not, at any temperature that the paper tried, unless one foreign solid stayed favoured. The figures are rev-vdW-DF2's. Its new cases are too few for a pass. Of 6 processes that grew the metal, it grew it in 3, but all of those are just old cases with one more dose. In 6 that grew an oxide or a nitride, it grew no metal, but nothing else either. For 7 precursors, its temperatures of decomposition were a mean 219 K from the published ones (42% of the absolute temperature; +162 K with its sign), or 120 K (23%; +40 K) if their carbon can become graphite, against 85 K for guessing their median. Many of the published ones are only upper bounds, and one is disputed. On the old cases, which are no test of the changes, it grew the metal in 19 of the 24 that did (RPBE in 4, and rev-vdW-DF2 in 2 if every adsorbate crowds every other), and wrongly in 3 of the 11 that didn't. It was off by 78 K (16%; +58 K) in 18 lowest reported temperatures of growth, against 47 K for guessing, and by 267 K (50%; +255 K) in 8 of decomposition, or 126 K (24%; +37 K) with graphite, against 86 K. Temperatures outside 50 to 650 °C count as those ends, and without graphite 9 of the 15 precursors didn't decompose below 650 °C. Most of the processes that grew the metal burn the ligands of Ru, Rh or Ir, and none confirms the model's growth from a chloride, or of a silicide or an aluminide. The model also missed our pass mark on published processes for Co, Cu, Ni, Pt, W and four nitrides, with no silicide or aluminide among them. They were listed beforehand, but the model was then changed after runs on closely related cycles, and a few weren't calculated. In rev-vdW-DF2 it grew the metal in 13 of 15 that did (7 if every adsorbate crowds every other, and 4 in RPBE), though two of those were only a Cu precursor's own decomposition. The count stayed at 13 until more of nitrogen's steps were added, which made it 14, but that came after these results had been seen, so the gain is no test. It grew the metal in just 2 of 12 more that had been set aside as poorer tests. It grew a conducting nitride in 2 of 10 that did, and only from 450 °C. Of 28 that gave an oxide, another nitride or nothing, it wrongly grew the conductor in 11 (4 with that crowding), and nothing in 14. With O₂ or O₃ as the only co-reactant, all 12 processes of Co, Cu, Ni and W really gave oxides, but it gave the metal in 7. It was off by a mean 122 K (23% of the absolute temperature; +89 K with its sign) in 11 lowest reported temperatures of growth, most of all on the nitrides, against 79 K for guessing their median. In 11 temperatures of decomposition, many only bounds and none on Cu or Ni, it was off by 264 K (51%; +264 K), or 135 K (26%; +84 K) with graphite, against 66 K. Those figures count as 650 °C the 2 that didn't grow below that, and the 7 that didn't decompose (1 with graphite)."], "members": [{"member": "Si2Cl6 and then H2", "note": "None up to 923 K in rev-vdW-DF2, r²SCAN+rVV10, optB88-vdW and RPBE. Any metal from the precursor by itself grows at this compound face's rates, though it would soon cover the face, so such growth may be false. The precursor's carbon has no sink in the model's main runs, so any that stays shuts the face, and limits the growth by assumption. A lack of deposition by the precursor alone, or a window's upper end, is therefore no sign that it's stable. NiCl2 leaves as fast as its vapour pressure in the model allows at 350 °C in r²SCAN+rVV10. That rate is an upper bound, and the pressure can be several powers of ten off, so any etching, onset or end of growth there is unsure. Each functional takes free Ni(tmeda)Cl2 at its own lowest spin, with 0 unpaired electrons in rev-vdW-DF2, but 2 in r²SCAN+rVV10 and 2 in RPBE. On the face they all began from rev-vdW-DF2's spin, so one that favours another may bind it too weakly, by up to several tenths of an eV. In rev-vdW-DF2 at 275 to 400 °C a dose converts or removes nearly all of the main solid in the one layer within reach, so with a deeper reach it might go on. Near or below the simulated amounts of Ni*, DFT's layers rebuild the face or react, so their saturation is unsure, and a real face may go on reacting."}, {"member": "Si2H6", "note": "None up to 923 K in rev-vdW-DF2 and r²SCAN+rVV10. Perhaps lower in optB88-vdW. At 50 °C in optB88-vdW; 300 to 375 °C in RPBE the deposit's ratio of Si to Ni is over an eighth off 1, so some or all of it is another silicide or the metal, though it counts as NiSi. Any metal from the precursor by itself grows at this compound face's rates, though it would soon cover the face, so such growth may be false. The precursor's carbon has no sink in the model's main runs, so any that stays shuts the face, and limits the growth by assumption. A lack of deposition by the precursor alone, or a window's upper end, is therefore no sign that it's stable. Each functional takes free Ni(tmeda)Cl2 at its own lowest spin, with 0 unpaired electrons in rev-vdW-DF2, but 2 in r²SCAN+rVV10 and 2 in RPBE. On the face they all began from rev-vdW-DF2's spin, so one that favours another may bind it too weakly, by up to several tenths of an eV. In rev-vdW-DF2 at 50 to 400 °C a dose converts or removes nearly all of the main solid in the one layer within reach, so with a deeper reach it might go on. Near or below the simulated amounts of Ni*, DFT's layers rebuild the face or react, so their saturation is unsure, and a real face may go on reacting.", "optB88-vdW": 323.0, "RPBE": 498.0}, {"member": "Si3H8", "note": "None up to 923 K in rev-vdW-DF2. Perhaps lower in r²SCAN+rVV10 and optB88-vdW. Any metal from the precursor by itself grows at this compound face's rates, though it would soon cover the face, so such growth may be false. The precursor's carbon has no sink in the model's main runs, so any that stays shuts the face, and limits the growth by assumption. A lack of deposition by the precursor alone, or a window's upper end, is therefore no sign that it's stable. Each functional takes free Ni(tmeda)Cl2 at its own lowest spin, with 0 unpaired electrons in rev-vdW-DF2, but 2 in r²SCAN+rVV10 and 2 in RPBE. On the face they all began from rev-vdW-DF2's spin, so one that favours another may bind it too weakly, by up to several tenths of an eV. Such swings need the model's uniform layer, and may not be real. In rev-vdW-DF2 at 50 to 400 °C a dose converts or removes nearly all of the main solid in the one layer within reach, so with a deeper reach it might go on. Near or below the simulated amounts of Ni*, DFT's layers rebuild the face or react, so their saturation is unsure, and a real face may go on reacting.", "r²SCAN+rVV10": 323.0, "optB88-vdW": 323.0, "RPBE": 523.0}, {"member": "SiCl4 and then H2", "note": "None up to 923 K in rev-vdW-DF2, r²SCAN+rVV10, optB88-vdW and RPBE. Any metal from the precursor by itself grows at this compound face's rates, though it would soon cover the face, so such growth may be false. The precursor's carbon has no sink in the model's main runs, so any that stays shuts the face, and limits the growth by assumption. A lack of deposition by the precursor alone, or a window's upper end, is therefore no sign that it's stable. NiCl2 leaves as fast as its vapour pressure in the model allows at 350 °C in r²SCAN+rVV10. That rate is an upper bound, and the pressure can be several powers of ten off, so any etching, onset or end of growth there is unsure. Each functional takes free Ni(tmeda)Cl2 at its own lowest spin, with 0 unpaired electrons in rev-vdW-DF2, but 2 in r²SCAN+rVV10 and 2 in RPBE. On the face they all began from rev-vdW-DF2's spin, so one that favours another may bind it too weakly, by up to several tenths of an eV. Near or below the simulated amounts of Ni*, DFT's layers rebuild the face or react, so their saturation is unsure, and a real face may go on reacting."}, {"member": "SiH2Cl2", "note": "None up to 923 K in RPBE. Perhaps lower in rev-vdW-DF2. Any metal from the precursor by itself grows at this compound face's rates, though it would soon cover the face, so such growth may be false. The precursor's carbon has no sink in the model's main runs, so any that stays shuts the face, and limits the growth by assumption. A lack of deposition by the precursor alone, or a window's upper end, is therefore no sign that it's stable. Each functional takes free Ni(tmeda)Cl2 at its own lowest spin, with 0 unpaired electrons in rev-vdW-DF2, but 2 in r²SCAN+rVV10 and 2 in RPBE. On the face they all began from rev-vdW-DF2's spin, so one that favours another may bind it too weakly, by up to several tenths of an eV. In rev-vdW-DF2 at 50 to 400 °C a dose converts or removes nearly all of the main solid in the one layer within reach, so with a deeper reach it might go on. Near or below the simulated amounts of Ni*, DFT's layers rebuild the face or react, so their saturation is unsure, and a real face may go on reacting.", "r²SCAN+rVV10": 373.0}, {"member": "SiH2I2", "note": "At 275 °C in rev-vdW-DF2; 300 °C in optB88-vdW; 275 °C in RPBE the deposit's ratio of Si to Ni is over an eighth off 1, so some or all of it is another silicide or the metal, though it counts as NiSi. Any metal from the precursor by itself grows at this compound face's rates, though it would soon cover the face, so such growth may be false. The precursor's carbon has no sink in the model's main runs, so any that stays shuts the face, and limits the growth by assumption. A lack of deposition by the precursor alone, or a window's upper end, is therefore no sign that it's stable. Each functional takes free Ni(tmeda)Cl2 at its own lowest spin, with 0 unpaired electrons in rev-vdW-DF2, but 2 in r²SCAN+rVV10 and 2 in RPBE. On the face they all began from rev-vdW-DF2's spin, so one that favours another may bind it too weakly, by up to several tenths of an eV. In rev-vdW-DF2 at 175 to 400 °C a dose converts or removes nearly all of the main solid in the one layer within reach, so with a deeper reach it might go on. Near or below the simulated amounts of Ni*, DFT's layers rebuild the face or react, so their saturation is unsure, and a real face may go on reacting.", "r²SCAN+rVV10": 498.0, "optB88-vdW": 473.0, "RPBE": 548.0}, {"member": "SiH3CH3", "note": "None up to 923 K in rev-vdW-DF2, r²SCAN+rVV10 and optB88-vdW. With shared crowding, 573 K. The cycles already deposit from 473 K in rev-vdW-DF2 (solid C), 473 K in optB88-vdW (solid C) and 523 K in RPBE (solid C), and only the favouring of that solid keeps this from counting. How much of it would form wasn't calculated. At 300 °C in RPBE the deposit's ratio of Si to Ni is over an eighth off 1, so some or all of it is another silicide or the metal, though it counts as NiSi. Any metal from the precursor by itself grows at this compound face's rates, though it would soon cover the face, so such growth may be false. The precursor's carbon has no sink in the model's main runs, so any that stays shuts the face, and limits the growth by assumption. A lack of deposition by the precursor alone, or a window's upper end, is therefore no sign that it's stable. Each functional takes free Ni(tmeda)Cl2 at its own lowest spin, with 0 unpaired electrons in rev-vdW-DF2, but 2 in r²SCAN+rVV10 and 2 in RPBE. On the face they all began from rev-vdW-DF2's spin, so one that favours another may bind it too weakly, by up to several tenths of an eV. Near or below the simulated amounts of Ni*, DFT's layers rebuild the face or react, so their saturation is unsure, and a real face may go on reacting.", "RPBE": 548.0}, {"member": "SiH3Cl", "note": "None up to 923 K in rev-vdW-DF2, r²SCAN+rVV10 and optB88-vdW. Any metal from the precursor by itself grows at this compound face's rates, though it would soon cover the face, so such growth may be false. The precursor's carbon has no sink in the model's main runs, so any that stays shuts the face, and limits the growth by assumption. A lack of deposition by the precursor alone, or a window's upper end, is therefore no sign that it's stable. Each functional takes free Ni(tmeda)Cl2 at its own lowest spin, with 0 unpaired electrons in rev-vdW-DF2, but 2 in r²SCAN+rVV10 and 2 in RPBE. On the face they all began from rev-vdW-DF2's spin, so one that favours another may bind it too weakly, by up to several tenths of an eV. In rev-vdW-DF2 at 50 to 400 °C a dose converts or removes nearly all of the main solid in the one layer within reach, so with a deeper reach it might go on. Near or below the simulated amounts of Ni*, DFT's layers rebuild the face or react, so their saturation is unsure, and a real face may go on reacting.", "RPBE": 448.0}, {"member": "SiH3N(CH3)2", "note": "None up to 923 K in rev-vdW-DF2, r²SCAN+rVV10 and optB88-vdW. Any metal from the precursor by itself grows at this compound face's rates, though it would soon cover the face, so such growth may be false. The precursor's carbon has no sink in the model's main runs, so any that stays shuts the face, and limits the growth by assumption. A lack of deposition by the precursor alone, or a window's upper end, is therefore no sign that it's stable. Each functional takes free Ni(tmeda)Cl2 at its own lowest spin, with 0 unpaired electrons in rev-vdW-DF2, but 2 in r²SCAN+rVV10 and 2 in RPBE. On the face they all began from rev-vdW-DF2's spin, so one that favours another may bind it too weakly, by up to several tenths of an eV. At 75 °C in rev-vdW-DF2 the cycles don't settle, but swing, and their mean is given. Such swings need the model's uniform layer, and may not be real. In rev-vdW-DF2 at 75 to 400 °C a dose converts or removes nearly all of the main solid in the one layer within reach, so with a deeper reach it might go on. Near or below the simulated amounts of Ni*, DFT's layers rebuild the face or react, so their saturation is unsure, and a real face may go on reacting.", "RPBE": 523.0}, {"member": "SiH4", "note": "None up to 923 K in rev-vdW-DF2. Perhaps lower in r²SCAN+rVV10 and optB88-vdW. At 50 °C in r²SCAN+rVV10; 75 °C in optB88-vdW; 225 °C in RPBE the deposit's ratio of Si to Ni is over an eighth off 1, so some or all of it is another silicide or the metal, though it counts as NiSi. Any metal from the precursor by itself grows at this compound face's rates, though it would soon cover the face, so such growth may be false. The precursor's carbon has no sink in the model's main runs, so any that stays shuts the face, and limits the growth by assumption. A lack of deposition by the precursor alone, or a window's upper end, is therefore no sign that it's stable. Each functional takes free Ni(tmeda)Cl2 at its own lowest spin, with 0 unpaired electrons in rev-vdW-DF2, but 2 in r²SCAN+rVV10 and 2 in RPBE. On the face they all began from rev-vdW-DF2's spin, so one that favours another may bind it too weakly, by up to several tenths of an eV. In rev-vdW-DF2 at 50 to 400 °C a dose converts or removes nearly all of the main solid in the one layer within reach, so with a deeper reach it might go on. Near or below the simulated amounts of Ni*, DFT's layers rebuild the face or react, so their saturation is unsure, and a real face may go on reacting.", "r²SCAN+rVV10": 323.0, "optB88-vdW": 323.0, "RPBE": 448.0}, {"member": "SiH4 and then H2", "note": "None up to 923 K in rev-vdW-DF2. Perhaps lower in r²SCAN+rVV10 and optB88-vdW. At 75 °C in optB88-vdW; 225 °C in RPBE the deposit's ratio of Si to Ni is over an eighth off 1, so some or all of it is another silicide or the metal, though it counts as NiSi. Any metal from the precursor by itself grows at this compound face's rates, though it would soon cover the face, so such growth may be false. The precursor's carbon has no sink in the model's main runs, so any that stays shuts the face, and limits the growth by assumption. A lack of deposition by the precursor alone, or a window's upper end, is therefore no sign that it's stable. Each functional takes free Ni(tmeda)Cl2 at its own lowest spin, with 0 unpaired electrons in rev-vdW-DF2, but 2 in r²SCAN+rVV10 and 2 in RPBE. On the face they all began from rev-vdW-DF2's spin, so one that favours another may bind it too weakly, by up to several tenths of an eV. In rev-vdW-DF2 at 50 to 400 °C a dose converts or removes nearly all of the main solid in the one layer within reach, so with a deeper reach it might go on. Near or below the simulated amounts of Ni*, DFT's layers rebuild the face or react, so their saturation is unsure, and a real face may go on reacting.", "r²SCAN+rVV10": 323.0, "optB88-vdW": 323.0, "RPBE": 448.0}, {"member": "SiHCl3 and then H2", "note": "None up to 923 K in rev-vdW-DF2, r²SCAN+rVV10, optB88-vdW and RPBE. Any metal from the precursor by itself grows at this compound face's rates, though it would soon cover the face, so such growth may be false. The precursor's carbon has no sink in the model's main runs, so any that stays shuts the face, and limits the growth by assumption. A lack of deposition by the precursor alone, or a window's upper end, is therefore no sign that it's stable. Each functional takes free Ni(tmeda)Cl2 at its own lowest spin, with 0 unpaired electrons in rev-vdW-DF2, but 2 in r²SCAN+rVV10 and 2 in RPBE. On the face they all began from rev-vdW-DF2's spin, so one that favours another may bind it too weakly, by up to several tenths of an eV. Near or below the simulated amounts of Ni*, DFT's layers rebuild the face or react, so their saturation is unsure, and a real face may go on reacting."}]}, {"quantity": "the width of the film's window of self-limited growth up to 400 °C, in K (25 for each temperature in it)", "methods_and_checks": ["Our own mean-field simulations of thermal ALD on one face of the film, every 25 °C from 50 to 650 °C, with rate constants from plane-wave DFT: rev-vdW-DF2's structures and vibrations, and each functional's single points. The model has only the film's own surface and buries free carbon only where a quantity says so, so it can miss the decomposition that ends a real window. It assumes that by-products never return, so that an uphill cycle can run, that a dose of Si or B limits itself, and that just one layer of a compound film can react in a cycle, and mixes freely. It also assumes that H and a co-reactant's own species don't crowd the precursor's, though in DFT's layers they do. Many windows rest on that, so a note gives rev-vdW-DF2's value with shared crowding where it differs. Each cycle has its own list of steps, whose choice can change a carbon-bearing precursor's growth hundreds of times, and decide whether there is any. A full layer can jam, since a step's products need their whole size in it, which can give a false lack of growth. Growth counts as the film's where it's near its composition, the precursor doesn't go on depositing with its residues, and no one foreign solid stays favoured, with over one atom a nm² of its foreign elements on the face, through all the doses (in unlimited growth, the precursor's) of the last cycle, or of most of the last ones where they swing. One usually is after some dose, so a real film may be impure. Growth doesn't count as self-limited where a longer dose of the precursor, or of a co-reactant with Al or Zn, was found to raise the deposit steeply, to several layers. All four functionals put every checked deposition from a halide, a carbonyl or RuO4 too far uphill, by about half of its enthalpy's mean size, so a lack of growth, or etching, may be false even where they agree. This model missed our pass mark against published processes (70% of each outcome right, and temperatures within 50 K, better than guessing their median and 75% in order). So did an earlier version, whose cases guided its changes. It ran at its own doses, on flat faces, and is fitted to no case, but wasn't built blind to any. Growth counted, self-limited or not, at any temperature that the paper tried, unless one foreign solid stayed favoured. The figures are rev-vdW-DF2's. Its new cases are too few for a pass. Of 6 processes that grew the metal, it grew it in 3, but all of those are just old cases with one more dose. In 6 that grew an oxide or a nitride, it grew no metal, but nothing else either. For 7 precursors, its temperatures of decomposition were a mean 219 K from the published ones (42% of the absolute temperature; +162 K with its sign), or 120 K (23%; +40 K) if their carbon can become graphite, against 85 K for guessing their median. Many of the published ones are only upper bounds, and one is disputed. On the old cases, which are no test of the changes, it grew the metal in 19 of the 24 that did (RPBE in 4, and rev-vdW-DF2 in 2 if every adsorbate crowds every other), and wrongly in 3 of the 11 that didn't. It was off by 78 K (16%; +58 K) in 18 lowest reported temperatures of growth, against 47 K for guessing, and by 267 K (50%; +255 K) in 8 of decomposition, or 126 K (24%; +37 K) with graphite, against 86 K. Temperatures outside 50 to 650 °C count as those ends, and without graphite 9 of the 15 precursors didn't decompose below 650 °C. Most of the processes that grew the metal burn the ligands of Ru, Rh or Ir, and none confirms the model's growth from a chloride, or of a silicide or an aluminide. The model also missed our pass mark on published processes for Co, Cu, Ni, Pt, W and four nitrides, with no silicide or aluminide among them. They were listed beforehand, but the model was then changed after runs on closely related cycles, and a few weren't calculated. In rev-vdW-DF2 it grew the metal in 13 of 15 that did (7 if every adsorbate crowds every other, and 4 in RPBE), though two of those were only a Cu precursor's own decomposition. The count stayed at 13 until more of nitrogen's steps were added, which made it 14, but that came after these results had been seen, so the gain is no test. It grew the metal in just 2 of 12 more that had been set aside as poorer tests. It grew a conducting nitride in 2 of 10 that did, and only from 450 °C. Of 28 that gave an oxide, another nitride or nothing, it wrongly grew the conductor in 11 (4 with that crowding), and nothing in 14. With O₂ or O₃ as the only co-reactant, all 12 processes of Co, Cu, Ni and W really gave oxides, but it gave the metal in 7. It was off by a mean 122 K (23% of the absolute temperature; +89 K with its sign) in 11 lowest reported temperatures of growth, most of all on the nitrides, against 79 K for guessing their median. In 11 temperatures of decomposition, many only bounds and none on Cu or Ni, it was off by 264 K (51%; +264 K), or 135 K (26%; +84 K) with graphite, against 66 K. Those figures count as 650 °C the 2 that didn't grow below that, and the 7 that didn't decompose (1 with graphite)."], "members": [{"member": "Si2Cl6 and then H2", "note": "Any metal from the precursor by itself grows at this compound face's rates, though it would soon cover the face, so such growth may be false. The precursor's carbon has no sink in the model's main runs, so any that stays shuts the face, and limits the growth by assumption. A lack of deposition by the precursor alone, or a window's upper end, is therefore no sign that it's stable. NiCl2 leaves as fast as its vapour pressure in the model allows at 350 °C in r²SCAN+rVV10. That rate is an upper bound, and the pressure can be several powers of ten off, so any etching, onset or end of growth there is unsure. Each functional takes free Ni(tmeda)Cl2 at its own lowest spin, with 0 unpaired electrons in rev-vdW-DF2, but 2 in r²SCAN+rVV10 and 2 in RPBE. On the face they all began from rev-vdW-DF2's spin, so one that favours another may bind it too weakly, by up to several tenths of an eV. In rev-vdW-DF2 at 275 to 400 °C a dose converts or removes nearly all of the main solid in the one layer within reach, so with a deeper reach it might go on. Near or below the simulated amounts of Ni*, DFT's layers rebuild the face or react, so their saturation is unsure, and a real face may go on reacting.", "r²SCAN+rVV10": 0.0, "optB88-vdW": 0.0, "RPBE": 0.0}, {"member": "Si2H6", "note": "At 50 °C in optB88-vdW; 300 to 375 °C in RPBE the deposit's ratio of Si to Ni is over an eighth off 1, so some or all of it is another silicide or the metal, though it counts as NiSi. Any metal from the precursor by itself grows at this compound face's rates, though it would soon cover the face, so such growth may be false. The precursor's carbon has no sink in the model's main runs, so any that stays shuts the face, and limits the growth by assumption. A lack of deposition by the precursor alone, or a window's upper end, is therefore no sign that it's stable. Each functional takes free Ni(tmeda)Cl2 at its own lowest spin, with 0 unpaired electrons in rev-vdW-DF2, but 2 in r²SCAN+rVV10 and 2 in RPBE. On the face they all began from rev-vdW-DF2's spin, so one that favours another may bind it too weakly, by up to several tenths of an eV. In rev-vdW-DF2 at 50 to 400 °C a dose converts or removes nearly all of the main solid in the one layer within reach, so with a deeper reach it might go on. Near or below the simulated amounts of Ni*, DFT's layers rebuild the face or react, so their saturation is unsure, and a real face may go on reacting.", "r²SCAN+rVV10": 0.0}, {"member": "Si3H8", "note": "Any metal from the precursor by itself grows at this compound face's rates, though it would soon cover the face, so such growth may be false. The precursor's carbon has no sink in the model's main runs, so any that stays shuts the face, and limits the growth by assumption. A lack of deposition by the precursor alone, or a window's upper end, is therefore no sign that it's stable. Each functional takes free Ni(tmeda)Cl2 at its own lowest spin, with 0 unpaired electrons in rev-vdW-DF2, but 2 in r²SCAN+rVV10 and 2 in RPBE. On the face they all began from rev-vdW-DF2's spin, so one that favours another may bind it too weakly, by up to several tenths of an eV. Such swings need the model's uniform layer, and may not be real. In rev-vdW-DF2 at 50 to 400 °C a dose converts or removes nearly all of the main solid in the one layer within reach, so with a deeper reach it might go on. Near or below the simulated amounts of Ni*, DFT's layers rebuild the face or react, so their saturation is unsure, and a real face may go on reacting."}, {"member": "SiCl4 and then H2", "note": "Any metal from the precursor by itself grows at this compound face's rates, though it would soon cover the face, so such growth may be false. The precursor's carbon has no sink in the model's main runs, so any that stays shuts the face, and limits the growth by assumption. A lack of deposition by the precursor alone, or a window's upper end, is therefore no sign that it's stable. NiCl2 leaves as fast as its vapour pressure in the model allows at 350 °C in r²SCAN+rVV10. That rate is an upper bound, and the pressure can be several powers of ten off, so any etching, onset or end of growth there is unsure. Each functional takes free Ni(tmeda)Cl2 at its own lowest spin, with 0 unpaired electrons in rev-vdW-DF2, but 2 in r²SCAN+rVV10 and 2 in RPBE. On the face they all began from rev-vdW-DF2's spin, so one that favours another may bind it too weakly, by up to several tenths of an eV. Near or below the simulated amounts of Ni*, DFT's layers rebuild the face or react, so their saturation is unsure, and a real face may go on reacting.", "r²SCAN+rVV10": 0.0, "optB88-vdW": 0.0, "RPBE": 0.0}, {"member": "SiH2Cl2", "note": "Any metal from the precursor by itself grows at this compound face's rates, though it would soon cover the face, so such growth may be false. The precursor's carbon has no sink in the model's main runs, so any that stays shuts the face, and limits the growth by assumption. A lack of deposition by the precursor alone, or a window's upper end, is therefore no sign that it's stable. Each functional takes free Ni(tmeda)Cl2 at its own lowest spin, with 0 unpaired electrons in rev-vdW-DF2, but 2 in r²SCAN+rVV10 and 2 in RPBE. On the face they all began from rev-vdW-DF2's spin, so one that favours another may bind it too weakly, by up to several tenths of an eV. In rev-vdW-DF2 at 50 to 400 °C a dose converts or removes nearly all of the main solid in the one layer within reach, so with a deeper reach it might go on. Near or below the simulated amounts of Ni*, DFT's layers rebuild the face or react, so their saturation is unsure, and a real face may go on reacting.", "RPBE": 0.0}, {"member": "SiH2I2", "note": "At 275 °C in rev-vdW-DF2; 300 °C in optB88-vdW; 275 °C in RPBE the deposit's ratio of Si to Ni is over an eighth off 1, so some or all of it is another silicide or the metal, though it counts as NiSi. Any metal from the precursor by itself grows at this compound face's rates, though it would soon cover the face, so such growth may be false. The precursor's carbon has no sink in the model's main runs, so any that stays shuts the face, and limits the growth by assumption. A lack of deposition by the precursor alone, or a window's upper end, is therefore no sign that it's stable. Each functional takes free Ni(tmeda)Cl2 at its own lowest spin, with 0 unpaired electrons in rev-vdW-DF2, but 2 in r²SCAN+rVV10 and 2 in RPBE. On the face they all began from rev-vdW-DF2's spin, so one that favours another may bind it too weakly, by up to several tenths of an eV. In rev-vdW-DF2 at 175 to 400 °C a dose converts or removes nearly all of the main solid in the one layer within reach, so with a deeper reach it might go on. Near or below the simulated amounts of Ni*, DFT's layers rebuild the face or react, so their saturation is unsure, and a real face may go on reacting.", "optB88-vdW": 125.0}, {"member": "SiH3CH3", "note": "At 300 °C in RPBE the deposit's ratio of Si to Ni is over an eighth off 1, so some or all of it is another silicide or the metal, though it counts as NiSi. Any metal from the precursor by itself grows at this compound face's rates, though it would soon cover the face, so such growth may be false. The precursor's carbon has no sink in the model's main runs, so any that stays shuts the face, and limits the growth by assumption. A lack of deposition by the precursor alone, or a window's upper end, is therefore no sign that it's stable. Each functional takes free Ni(tmeda)Cl2 at its own lowest spin, with 0 unpaired electrons in rev-vdW-DF2, but 2 in r²SCAN+rVV10 and 2 in RPBE. On the face they all began from rev-vdW-DF2's spin, so one that favours another may bind it too weakly, by up to several tenths of an eV. Near or below the simulated amounts of Ni*, DFT's layers rebuild the face or react, so their saturation is unsure, and a real face may go on reacting.", "r²SCAN+rVV10": 0.0, "optB88-vdW": 0.0}, {"member": "SiH3Cl", "note": "Any metal from the precursor by itself grows at this compound face's rates, though it would soon cover the face, so such growth may be false. The precursor's carbon has no sink in the model's main runs, so any that stays shuts the face, and limits the growth by assumption. A lack of deposition by the precursor alone, or a window's upper end, is therefore no sign that it's stable. Each functional takes free Ni(tmeda)Cl2 at its own lowest spin, with 0 unpaired electrons in rev-vdW-DF2, but 2 in r²SCAN+rVV10 and 2 in RPBE. On the face they all began from rev-vdW-DF2's spin, so one that favours another may bind it too weakly, by up to several tenths of an eV. In rev-vdW-DF2 at 50 to 400 °C a dose converts or removes nearly all of the main solid in the one layer within reach, so with a deeper reach it might go on. Near or below the simulated amounts of Ni*, DFT's layers rebuild the face or react, so their saturation is unsure, and a real face may go on reacting.", "r²SCAN+rVV10": 0.0, "optB88-vdW": 0.0}, {"member": "SiH3N(CH3)2", "note": "Any metal from the precursor by itself grows at this compound face's rates, though it would soon cover the face, so such growth may be false. The precursor's carbon has no sink in the model's main runs, so any that stays shuts the face, and limits the growth by assumption. A lack of deposition by the precursor alone, or a window's upper end, is therefore no sign that it's stable. Each functional takes free Ni(tmeda)Cl2 at its own lowest spin, with 0 unpaired electrons in rev-vdW-DF2, but 2 in r²SCAN+rVV10 and 2 in RPBE. On the face they all began from rev-vdW-DF2's spin, so one that favours another may bind it too weakly, by up to several tenths of an eV. At 75 °C in rev-vdW-DF2 the cycles don't settle, but swing, and their mean is given. Such swings need the model's uniform layer, and may not be real. In rev-vdW-DF2 at 75 to 400 °C a dose converts or removes nearly all of the main solid in the one layer within reach, so with a deeper reach it might go on. Near or below the simulated amounts of Ni*, DFT's layers rebuild the face or react, so their saturation is unsure, and a real face may go on reacting.", "r²SCAN+rVV10": 0.0, "optB88-vdW": 0.0}, {"member": "SiH4", "note": "With shared crowding, 50 K. At 50 °C in r²SCAN+rVV10; 75 °C in optB88-vdW; 225 °C in RPBE the deposit's ratio of Si to Ni is over an eighth off 1, so some or all of it is another silicide or the metal, though it counts as NiSi. Any metal from the precursor by itself grows at this compound face's rates, though it would soon cover the face, so such growth may be false. The precursor's carbon has no sink in the model's main runs, so any that stays shuts the face, and limits the growth by assumption. A lack of deposition by the precursor alone, or a window's upper end, is therefore no sign that it's stable. Each functional takes free Ni(tmeda)Cl2 at its own lowest spin, with 0 unpaired electrons in rev-vdW-DF2, but 2 in r²SCAN+rVV10 and 2 in RPBE. On the face they all began from rev-vdW-DF2's spin, so one that favours another may bind it too weakly, by up to several tenths of an eV. In rev-vdW-DF2 at 50 to 400 °C a dose converts or removes nearly all of the main solid in the one layer within reach, so with a deeper reach it might go on. Near or below the simulated amounts of Ni*, DFT's layers rebuild the face or react, so their saturation is unsure, and a real face may go on reacting."}, {"member": "SiH4 and then H2", "note": "With shared crowding, 25 K. At 75 °C in optB88-vdW; 225 °C in RPBE the deposit's ratio of Si to Ni is over an eighth off 1, so some or all of it is another silicide or the metal, though it counts as NiSi. Any metal from the precursor by itself grows at this compound face's rates, though it would soon cover the face, so such growth may be false. The precursor's carbon has no sink in the model's main runs, so any that stays shuts the face, and limits the growth by assumption. A lack of deposition by the precursor alone, or a window's upper end, is therefore no sign that it's stable. Each functional takes free Ni(tmeda)Cl2 at its own lowest spin, with 0 unpaired electrons in rev-vdW-DF2, but 2 in r²SCAN+rVV10 and 2 in RPBE. On the face they all began from rev-vdW-DF2's spin, so one that favours another may bind it too weakly, by up to several tenths of an eV. In rev-vdW-DF2 at 50 to 400 °C a dose converts or removes nearly all of the main solid in the one layer within reach, so with a deeper reach it might go on. Near or below the simulated amounts of Ni*, DFT's layers rebuild the face or react, so their saturation is unsure, and a real face may go on reacting."}, {"member": "SiHCl3 and then H2", "note": "Any metal from the precursor by itself grows at this compound face's rates, though it would soon cover the face, so such growth may be false. The precursor's carbon has no sink in the model's main runs, so any that stays shuts the face, and limits the growth by assumption. A lack of deposition by the precursor alone, or a window's upper end, is therefore no sign that it's stable. Each functional takes free Ni(tmeda)Cl2 at its own lowest spin, with 0 unpaired electrons in rev-vdW-DF2, but 2 in r²SCAN+rVV10 and 2 in RPBE. On the face they all began from rev-vdW-DF2's spin, so one that favours another may bind it too weakly, by up to several tenths of an eV. Near or below the simulated amounts of Ni*, DFT's layers rebuild the face or react, so their saturation is unsure, and a real face may go on reacting.", "r²SCAN+rVV10": 0.0, "optB88-vdW": 0.0, "RPBE": 0.0}]}]}